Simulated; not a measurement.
{"material": "I4/mmm Bi₂O₂Se(101) on Pna2₁ ZnCl₂(010)", "family": "junctions of semiconductors and insulators", "design": {"substrate": "ZnCl2", "film": "Bi2O2Se", "fit": 1}, "method": "One abrupt interface between two stoichiometric slabs in vacuum, at 0 K, with the film strained to the substrate. Indices are on the axes of each space group's standard setting. Each crystal was relaxed beforehand in r²SCAN+rVV10 in VASP. The learned potential PET-MAD ranked its faces and endings, and with D3 chose the arrangement, and but for magnetic metals and some other magnets set the film's thinning and inner displacements and each slab's far face, which DFT holds as they are. r²SCAN+rVV10 in our DFT code (PAW, 480 eV, dipole correction) relaxed up to 6 Å on each side of the interface, and the same atoms of each slab alone, for up to three pairs of endings. The values are those of the pair with the highest work of separation less the cost of its two cuts, which is the potential's less what the bare slabs gain in DFT. Band edges are those of the unstrained bulk crystals in HSE06, plus any spin–orbit shift, lined up by the atoms' potentials in each slab's middle, and followed to the interface along any field there. The spin–orbit shifts of Bi₂O₂Se are HSE06's own, on that build. They're how far the whole zone's edges move, against the mean potential, when the coupling is turned on. The spin–orbit shifts of ZnCl₂ are from r²SCAN in VASP.", "check_against_measurements": {"summary": "The valence offsets were compared with published measurements on 103 pairs, whatever face was measured, and the conduction offsets on 40, many of them derived from measured gaps. They were 0.91 and 0.93 eV off (root mean square). Half of the valence offsets were within 0.38 eV, but 19 missed by over 1 eV, and the worst by 3.9 eV. Sorted afterwards, those with a face that is said to be made neutral by a partly filled plane, or with a warning of a field, did no better than predicting no change, and those with a gap of over 6 eV were about 1.2 eV off. The work and the dipole are unchecked. About a fifth of the library was added after this comparison: most of its magnets, ordered alloys and semimetals, every crystal of over 24 atoms, and those with Pr, Nd or a noble gas.", "properties": {"valence offset": {"bar": "missed, with a mean error in a change of 0.92 eV, against a bar of 0.35 and 1.76 for predicting no change", "least_change_taken_as_resolved": "0.95 eV"}, "conduction offset": {"bar": "missed, with a mean error in a change of 0.70 eV, against a bar of 0.35 and 1.42 for predicting no change", "least_change_taken_as_resolved": "0.95 eV"}}}, "known_limit": "Our DFT code often warns that a k-mesh, which is shifted off Γ, lacks the crystal's symmetry. For 107 bulk crystals with that warning, the HSE06 gaps were within 0.1 eV of VASP's. Its effect on the slabs is untested.", "warnings": ["Nothing tests how far the two crystals would react in time, or whether this interface could be grown. Other faces, endings or oxygen contents can give very different values."], "caution": "Some of these results are doubtful; see the notes after them.", "substrate": {"formula": "ZnCl2", "space_group": "Pna2_1", "lattice_lengths_A": [6.367, 7.531, 6.056], "face": "(010)", "cells_in_the_ending": 1, "outer_planes_before_relaxing": "ZnCl₂, ZnCl₂ at 1.9 Å", "on_the_relaxed_bare_face": "each element's outermost atom lies at a depth of 0.0 Å for Cl and 0.8 Å for Zn", "hse06_gap_eV": 5.57, "r2scan_rvv10_gap_without_spin_orbit_coupling_eV": 4.61, "spin_orbit_coupling_included": true, "bare_ionisation_energy_eV": 9.08, "bare_electron_affinity_eV": 3.51}, "film": {"formula": "Bi2O2Se", "space_group": "I4/mmm", "lattice_lengths_A": [3.884, 3.884, 12.224], "face": "(101)", "cells_in_the_ending": 1, "outer_planes_before_relaxing": "Bi, O at 0.4 Å, Se at 1.3 Å, O at 2.2 Å", "on_the_relaxed_bare_face": "each element's outermost atom lies at a depth of 0.0 Å for Bi, 0.2 Å for O and 1.0 Å for Se", "note": "The lattice lengths are the unstrained crystal's, and the bare levels the strained film's.", "hse06_gap_eV": 0.86, "r2scan_rvv10_gap_without_spin_orbit_coupling_eV": 0.85, "spin_orbit_coupling_included": true, "bare_ionisation_energy_eV": 4.82, "bare_electron_affinity_eV": 3.97}, "fit": "3 cells of Bi₂O₂Se(101) on 2 of ZnCl₂(010), with [1-3-1] along [101], in 77.1 Å² and 150 atoms; the film is strained by +3.9% and −0.7% in the plane and −1.4% along its normal", "values": {"valence_offset_eV": 1.78, "conduction_offset_eV": -2.93, "work_of_separation_J_per_m2": 0.59, "shortest_distance_across_A": 1.92, "interface_dipole_eV": -2.48, "alignment": "straddling (type I), with the lower conduction edge in Bi₂O₂Se and the higher valence edge in Bi₂O₂Se"}, "standard_errors": {}, "definitions": {"valence_offset_eV": "The film's valence edge less the substrate's.", "conduction_offset_eV": "The film's conduction edge less the substrate's.", "work_of_separation_J_per_m2": "The energy to part the interface into two relaxed slabs, with the film still strained.", "shortest_distance_across_A": "The shortest distance between an atom of the substrate and one of the film.", "interface_dipole_eV": "How far joining raises the film's levels against the substrate's, from where a common vacuum level puts them."}, "search": ["the learned potential PET-MAD, with D3's dispersion, relaxed 32 placings of 2 pairs of endings, and has a work of separation of 0.59 J/m² for this one", "ZnCl₂ ends, before relaxing and in one cell of its face, in ZnCl₂, ZnCl₂ at 1.9 Å", "Bi₂O₂Se ends, before relaxing and in one cell of its face, in Bi, O at 0.4 Å, Se at 1.3 Å, O at 2.2 Å"], "other_endings": ["in the same DFT with ZnCl₂ ending in another arrangement of the same planes, which ranks 0.04 J/m² behind: valence offset +2.06 eV, conduction offset −2.66 eV, dipole −2.57 eV and work of separation 0.56 J/m², with a bare ionisation energy of 9.44 eV for ZnCl₂ and O–Zn nearest across (its joined cell's furthest atom, of Zn, moved 0.82 Å; less sure, for a rearranged bare slab)"], "bonding": "shortest distance across 1.92 Å (O–Zn, the film's atom first); contacts within 1.17 times their covalent radii and 0.7 Å of both atoms' shortest: O–Zn 1.3 per nm² at 1.92 Å, Se–Zn 1.3 per nm² at 2.43 Å, Bi–Cl 1.3 per nm² at 2.86 Å", "structure": {"cell_A": [[6.056, 6.367, 0.0], [-6.056, 6.367, 0.0], [0.0, 0.0, 53.76]], "symbols": "Cl Cl Zn Zn Cl Cl Cl Cl Zn Zn Cl Cl Cl Cl Zn Zn Cl Cl Cl Cl Zn Zn Cl Cl Cl Cl Zn Zn Cl Cl Cl Cl Zn Zn Cl Cl Cl Cl Zn Zn Cl Cl Cl Cl Zn Zn Cl Cl Cl Cl Zn Zn Cl Cl Cl Cl Zn Zn Cl Cl Bi O Se O Bi Bi O Se O Bi Bi O Se O Bi Bi O Se O Bi Bi O Se O Bi Bi O Se O Bi Bi O Se O Bi Bi O Se O Bi Bi O Se O Bi Bi O Se O Bi Bi O Se O Bi Bi O Se O Bi Bi O Se O Bi Bi O Se O Bi Bi O Se O Bi Bi O Se O Bi Bi O Se O Bi Bi O Se O Bi", "substrate_atoms": 60, "positions_from_the_learned_potential_A": [[-2.13, 9.2, 7.05], [-5.19, 6.83, 7.29], [-3.11, 7.51, 7.82], [0.01, 12.21, 9.15], [3.79, 5.9, 9.16], [0.78, 3.71, 9.25], [-5.29, 6.89, 11.04], [-2.28, 9.09, 11.1], [0.0, 9.03, 11.1], [3.02, 3.72, 13.0], [0.74, 3.65, 13.01], [3.78, 5.86, 13.02], [-2.27, 9.04, 14.86], [-5.31, 6.83, 14.87], [-3.04, 6.91, 14.88], [-0.01, 12.2, 16.76], [3.77, 5.9, 16.77], [0.75, 3.69, 16.78], [-5.3, 6.88, 18.63], [-2.28, 9.09, 18.63], [-0.01, 9.01, 18.65], [3.03, 3.64, 20.59], [0.77, 3.68, 20.49], [3.62, 5.85, 20.77], [-2.07, 8.96, 22.38], [-5.12, 7.05, 22.52], [-2.87, 6.82, 22.41], [-5.72, 6.34, 24.65], [4.04, 6.19, 24.53], [0.96, 3.69, 23.75], [-2.13, 2.83, 7.05], [0.87, 6.83, 7.29], [2.95, 7.51, 7.82], [0.01, 5.84, 9.15], [-2.26, 5.9, 9.16], [0.78, 10.08, 9.25], [0.76, 6.89, 11.04], [-2.28, 2.72, 11.1], [0.0, 2.66, 11.1], [-3.04, 3.72, 13.0], [0.74, 10.02, 13.01], [-2.27, 5.86, 13.02], [-2.27, 2.67, 14.86], [0.74, 6.83, 14.87], [3.02, 6.91, 14.88], [-0.01, 5.83, 16.76], [-2.28, 5.9, 16.77], [0.75, 10.06, 16.78], [0.75, 6.88, 18.63], [-2.28, 2.72, 18.63], [-0.01, 2.64, 18.65], [-3.04, 3.7, 20.53], [0.76, 10.0, 20.55], [-2.21, 5.82, 20.51], [-2.24, 2.67, 22.39], [0.86, 7.2, 23.42], [3.0, 6.92, 22.65], [0.15, 5.47, 24.8], [-2.12, 5.73, 24.27], [0.96, 10.59, 24.18], [-0.07, 5.92, 46.71], [2.2, 7.14, 46.53], [0.34, 10.32, 45.64], [0.17, 6.78, 44.74], [2.11, 7.94, 44.53], [0.08, 5.01, 43.17], [2.19, 6.24, 42.9], [0.16, 9.22, 41.99], [0.16, 5.78, 41.07], [2.18, 6.94, 40.7], [2.18, 10.35, 39.63], [2.18, 5.14, 39.26], [0.16, 8.05, 38.34], [0.16, 4.61, 37.42], [2.18, 5.78, 37.05], [2.18, 9.18, 35.98], [0.16, 10.34, 35.61], [0.16, 6.88, 34.69], [2.18, 9.81, 33.77], [2.18, 4.61, 33.4], [2.18, 8.01, 32.33], [0.16, 9.17, 31.96], [0.22, 5.77, 31.0], [2.31, 8.62, 30.11], [0.01, 10.0, 29.83], [2.04, 6.99, 28.54], [0.12, 8.1, 28.41], [0.27, 4.81, 27.15], [2.08, 7.89, 26.55], [-0.03, 8.99, 26.32], [3.96, 5.92, 46.71], [0.18, 0.77, 46.53], [-1.68, 3.95, 45.64], [4.21, 6.78, 44.74], [0.09, 1.57, 44.53], [4.12, 5.01, 43.17], [-5.89, 6.24, 42.9], [-1.86, 2.85, 41.99], [4.2, 5.78, 41.07], [0.16, 0.58, 40.7], [0.16, 3.98, 39.63], [0.16, 11.5, 39.26], [4.2, 8.05, 38.34], [4.2, 4.61, 37.42], [0.16, 12.14, 37.05], [0.16, 2.81, 35.98], [-1.86, 3.97, 35.61], [4.2, 6.88, 34.69], [0.16, 3.44, 33.77], [0.16, 10.98, 33.4], [0.16, 1.65, 32.33], [-1.86, 2.8, 31.96], [4.29, 5.7, 31.06], [0.18, 2.32, 30.13], [-1.93, 3.51, 29.82], [0.15, 0.69, 28.37], [-1.68, 1.89, 28.06], [-1.64, 10.97, 27.54], [0.62, 1.12, 26.17], [-2.3, 2.79, 26.17], [-4.11, 5.92, 46.71], [-1.84, 7.14, 46.53], [2.36, 3.95, 45.64], [-3.86, 6.78, 44.74], [-1.93, 7.94, 44.53], [-3.96, 5.01, 43.17], [-1.85, 6.24, 42.9], [2.18, 2.85, 41.99], [-3.88, 5.78, 41.07], [-1.86, 6.94, 40.7], [-1.85, 10.35, 39.63], [-1.86, 5.14, 39.26], [-3.88, 8.05, 38.34], [-3.88, 4.61, 37.42], [-1.86, 5.78, 37.05], [-1.85, 9.18, 35.98], [2.18, 3.97, 35.61], [-3.88, 6.88, 34.69], [-1.86, 9.81, 33.77], [-1.86, 4.61, 33.4], [-1.85, 8.01, 32.33], [2.18, 2.8, 31.96], [-3.82, 5.71, 31.04], [-1.91, 8.72, 30.14], [2.12, 3.53, 29.86], [-1.92, 6.98, 28.57], [-3.92, 8.23, 28.29], [-3.76, 4.58, 27.56], [-1.92, 7.8, 26.56], [2.22, 2.63, 26.19]], "relaxed_positions_A": [[-2.13, 9.2, 7.05], [-5.19, 6.83, 7.29], [-3.11, 7.51, 7.82], [0.01, 12.21, 9.15], [3.79, 5.9, 9.16], [0.78, 3.71, 9.25], [-5.29, 6.89, 11.04], [-2.28, 9.09, 11.1], [0.0, 9.03, 11.1], [3.02, 3.72, 13.0], [0.74, 3.65, 13.01], [3.78, 5.86, 13.02], [-2.27, 9.04, 14.86], [-5.31, 6.83, 14.87], [-3.04, 6.91, 14.88], [-0.01, 12.2, 16.76], [3.77, 5.9, 16.77], [0.75, 3.69, 16.78], [-5.3, 6.88, 18.63], [-2.28, 9.09, 18.63], [-0.01, 9.01, 18.65], [3.03, 3.64, 20.6], [0.77, 3.69, 20.48], [3.62, 5.85, 20.76], [-2.06, 8.96, 22.38], [-5.13, 7.07, 22.51], [-2.88, 6.82, 22.41], [-5.72, 6.34, 24.66], [4.04, 6.18, 24.52], [0.96, 3.7, 23.73], [-2.13, 2.83, 7.05], [0.87, 6.83, 7.29], [2.95, 7.51, 7.82], [0.01, 5.84, 9.15], [-2.26, 5.9, 9.16], [0.78, 10.08, 9.25], [0.76, 6.89, 11.04], [-2.28, 2.72, 11.1], [0.0, 2.66, 11.1], [-3.04, 3.72, 13.0], [0.74, 10.02, 13.01], [-2.27, 5.86, 13.02], [-2.27, 2.67, 14.86], [0.74, 6.83, 14.87], [3.02, 6.91, 14.88], [-0.01, 5.83, 16.76], [-2.28, 5.9, 16.77], [0.75, 10.06, 16.78], [0.75, 6.88, 18.63], [-2.28, 2.72, 18.63], [-0.01, 2.64, 18.65], [-3.04, 3.71, 20.53], [0.75, 10.01, 20.54], [-2.22, 5.82, 20.5], [-2.23, 2.67, 22.39], [0.86, 7.21, 23.4], [3.0, 6.92, 22.64], [0.15, 5.48, 24.79], [-2.13, 5.75, 24.26], [0.95, 10.6, 24.14], [-0.07, 5.92, 46.71], [2.2, 7.14, 46.53], [0.34, 10.32, 45.65], [0.17, 6.78, 44.74], [2.1, 7.94, 44.53], [0.08, 5.01, 43.18], [2.18, 6.25, 42.9], [0.16, 9.22, 41.99], [0.16, 5.78, 41.07], [2.18, 6.95, 40.7], [2.18, 10.35, 39.63], [2.18, 5.14, 39.27], [0.16, 8.05, 38.34], [0.16, 4.62, 37.42], [2.18, 5.78, 37.05], [2.18, 9.18, 35.98], [0.16, 10.34, 35.62], [0.16, 6.88, 34.69], [2.18, 9.81, 33.77], [2.18, 4.61, 33.4], [2.18, 8.02, 32.33], [0.16, 9.17, 31.97], [0.22, 5.76, 31.01], [2.31, 8.62, 30.11], [0.0, 9.99, 29.84], [2.06, 6.99, 28.53], [0.13, 8.09, 28.38], [0.27, 4.79, 27.12], [2.1, 7.87, 26.54], [-0.0, 9.0, 26.31], [3.96, 5.92, 46.71], [0.18, 0.77, 46.53], [-1.68, 3.95, 45.65], [4.21, 6.78, 44.74], [0.09, 1.58, 44.53], [4.12, 5.01, 43.18], [-5.89, 6.25, 42.9], [-1.86, 2.85, 41.99], [4.2, 5.78, 41.07], [0.16, 0.58, 40.7], [0.16, 3.99, 39.63], [0.16, 11.51, 39.27], [4.2, 8.05, 38.34], [4.2, 4.62, 37.42], [0.16, 12.15, 37.05], [0.16, 2.82, 35.98], [-1.86, 3.97, 35.62], [4.2, 6.88, 34.69], [0.16, 3.45, 33.77], [0.16, 10.98, 33.4], [0.16, 1.65, 32.33], [-1.86, 2.81, 31.97], [4.29, 5.69, 31.07], [0.18, 2.31, 30.13], [-1.95, 3.52, 29.83], [0.15, 0.68, 28.36], [-1.68, 1.88, 28.06], [-1.64, 10.96, 27.51], [0.59, 1.13, 26.17], [-2.27, 2.76, 26.17], [-4.11, 5.92, 46.71], [-1.84, 7.14, 46.53], [2.35, 3.95, 45.65], [-3.87, 6.78, 44.74], [-1.93, 7.94, 44.53], [-3.96, 5.01, 43.18], [-1.85, 6.25, 42.9], [2.18, 2.85, 41.99], [-3.88, 5.78, 41.07], [-1.86, 6.95, 40.7], [-1.86, 10.35, 39.63], [-1.86, 5.14, 39.27], [-3.88, 8.05, 38.34], [-3.88, 4.62, 37.42], [-1.86, 5.78, 37.05], [-1.86, 9.18, 35.98], [2.18, 3.97, 35.62], [-3.88, 6.88, 34.69], [-1.86, 9.81, 33.77], [-1.86, 4.61, 33.4], [-1.86, 8.02, 32.33], [2.18, 2.81, 31.97], [-3.81, 5.7, 31.05], [-1.9, 8.71, 30.14], [2.11, 3.52, 29.87], [-1.92, 7.0, 28.55], [-3.92, 8.23, 28.27], [-3.78, 4.56, 27.52], [-1.9, 7.8, 26.55], [2.23, 2.63, 26.19]], "largest_force_eV_per_A": 0.028}, "notes_on_the_results": {"warnings": ["The comparison with measurements had no search of the whole zone, and took every spin–orbit shift from r²SCAN, so it doesn't test how the edges of Bi₂O₂Se are found here."]}, "run_times": ["structure search with the learned potential PET-MAD and D3 (150 atoms): 443 s on 16 vCPUs (AMD EPYC).", "r²SCAN+rVV10 potentials and edges of a bulk crystal in our DFT code, 2 runs (5 to 12 atoms): 5 to 7 s each on 16 vCPUs (AMD EPYC).", "HSE06 band edges of a bulk crystal in our DFT code, 2 runs (5 to 12 atoms): 6 to 11 s each on 16 vCPUs (AMD EPYC).", "r²SCAN+rVV10 relaxation of a slab in our DFT code, 5 runs (60 to 150 atoms): 47 to 210 s each on 16 vCPUs (AMD EPYC).", "r²SCAN+rVV10 single point of a slab in our DFT code, 2 runs (150 atoms): 131 to 144 s each on 60 vCPUs (AMD EPYC).", "r²SCAN+rVV10 single point of a slab in our DFT code, 3 runs (60 to 90 atoms): 51 to 176 s each on 16 vCPUs (AMD EPYC).", "HSE06 band edges of ZnCl₂, at listed points and over the zone, in our DFT code (12 atoms): 23 s on 16 vCPUs (Intel Xeon).", "HSE06 band edges of Bi₂O₂Se, at listed points and over the zone, in our DFT code (5 atoms): 14 s on 16 vCPUs (AMD EPYC).", "HSE06 band edges of Bi₂O₂Se over the zone, without and with spin–orbit coupling, each started from r²SCAN, in our DFT code (5 atoms): 34 s on 16 vCPUs (Intel Xeon)."]}